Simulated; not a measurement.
{"formula": "Eu4Ge3Si", "space_group": "Pmm2", "property": "plasma frequency and Fermi velocity", "method": {"name": "r²SCAN", "program": "The DFT code and BoltzTraP2 26.3.1", "known_error": "In our tests on 28 metals, its plasma frequencies missed the measured ones by 13% in the median and were mostly too high, most of all in the magnets Fe and FeSn, at 1.7 and 2.6 times the measured."}, "notes": ["BoltzTraP2 interpolated the bands from 1140 irreducible k-points. The sums over the Fermi surface are at 300 K, without spin–orbit coupling. The plasma frequency is Drude's, unscreened. All electrons are taken to have one mean free path λ, which isn't calculated. Correlations that make electrons heavier are left out.", "These are the figures of the magnetic order that is given, and can change much with that order.", "The remaining notes are on the crystal's structure and ground state.", "r²SCAN puts Eu's filled 4f levels too high, which narrows the gap of a compound of divalent Eu or closes it, and its volume can be 5% too small.", "r²SCAN can choose the wrong magnetic order in a metal."], "values": {"plasma_frequency_eV": 2.32, "rms_fermi_velocity_1e5_m_per_s": 2.73, "resistivity_times_mean_free_path_1e-16_ohm_m2": 28.9, "lowest_plasma_frequency_eV": 1.66, "highest_plasma_frequency_eV": 2.85, "resistivity_times_mean_free_path_along_best_axis_1e-16_ohm_m2": 19.3, "resistivity_times_mean_free_path_along_worst_axis_1e-16_ohm_m2": 41.1, "spin_polarisation_of_current_percent": 9}, "structure": {"cell": {"a": 4.026, "b": 4.606, "c": 11.146}, "sites": [["Eu", "1a", 0, 0, 0], ["Eu", "1b", 0, 0.5, 0.4997], ["Eu", "1c", 0.5, 0, 0.2791], ["Eu", "1d", 0.5, 0.5, 0.7824], ["Ge", "1a", 0, 0, 0.7124], ["Ge", "1b", 0, 0.5, 0.2092], ["Ge", "1c", 0.5, 0, 0.5675], ["Si", "1d", 0.5, 0.5, 0.0715]], "relaxed_in": "r²SCAN", "starting_structure": "a guess, made by putting other elements into another crystal's structure, and relaxing or resizing it with learned potentials"}, "ground_state": {"method": "r²SCAN", "program": "dft", "energy_above_hull_meV_per_atom": 4, "magnetic_order": "ferromagnetic"}, "notes_on_the_results": {"notes": ["The plasma frequency is 2.85 eV along a, 2.30 along b and 1.66 along c, with a root mean square of 2.32.", "The resistivity times λ is 19.3 × 10⁻¹⁶ Ω m² along a, 36.4 along b and 41.1 along c, with a harmonic mean of 28.9.", "The mean plasma frequency is 1.71 eV for the majority spin and 1.57 eV for the minority spin, which add in squares. In these sums the two spins have 0.64 and 0.08 states per eV and atom, with root-mean-square velocities of 2.14 and 5.49 × 10⁵ m/s. With one relaxation time, the current's spin polarisation is 9%, in favour of the majority spin."]}, "run_times": {"this_property": ["r²SCAN single point with band energies, 9 runs (8 atoms, 504 k-points, spin-polarised): from 22 s (bands at 180 k-points) to 1.9 min (bands at 320 k-points) on 16 vCPUs, summing to 7.0 min.", "BoltzTraP2, band interpolation and Boltzmann transport, 4 runs (8 atoms, 35 bands): from 15 s (72 irreducible k-points) to 27 s (1,140 irreducible k-points) on 4 vCPUs (AMD EPYC), summing to 82 s.", "Together these used 1.9 vCPU-hours."]}}